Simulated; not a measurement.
{"series": "Local modes of an atom on a site of O in rock-salt MgO", "what_changes": "the atom, with its charge", "about": "These values are gathered from the members' own records, and the series may have further members that aren't given here. A pair of members is compared in the methods that have both. The methods disagree on it if two put it in opposite orders, each by more than any stated margin, and it's otherwise too close to tell if one is within that margin. Signs are counted likewise. A percentage is null where the mean size is within the margin. Agreement between methods doesn't show that they're right.", "quantities": [{"quantity": "the harmonic wavenumber of the highest local vibrational mode of the defect's light atoms and their neighbours, in cm⁻¹", "methods_and_checks": ["Plane-wave PAW DFT in VASP, by finite displacements, in cells of 64 to 224 sites. Each method relaxes the defect itself, on one fixed lattice. A mode counts as local only outside the host's phonon bands, so a defect with none may still vibrate faster than one whose mode lies in a gap between them. Another method's value is for the mode that is highest in r²SCAN, though it may not be that method's own highest. It's r²SCAN's value times their ratio, which may be from a smaller cell or fewer k-points. A small v is a vacancy. For modes of heavier atoms, r²SCAN passed a check against 45 measured lines in semiconductors, with none in an oxide. It found no mode for one. Its harmonic values of the rest were 2.0% off on average and 9% at worst, and its changes between defects in one host were 8% off, with the right sign in 269 of the 270 that were over 3%. HSE06 was about 2% off, and PBEsol and RPBE 3 to 4% too low."], "members": [{"member": "C_O(+4)", "note": "In r²SCAN it lies 37% above the host's phonon bands. The light atom with the largest share is C (73%), which is nearest to O at 1.47 Å and O at 1.47 Å.", "r²SCAN": 962.0, "HSE06": 996.0, "PBEsol": 940.0, "RPBE": 929.0}, {"member": "C_O(-2)", "note": "In r²SCAN it lies 12% above the host's phonon bands. The light atom with the largest share is C (78%), which is nearest to Mg at 2.06 Å and Mg at 2.06 Å.", "r²SCAN": 787.0, "HSE06": 785.0, "PBEsol": 767.0, "RPBE": 781.0}, {"member": "N_O(+4)", "note": "In r²SCAN it lies 39% above the host's phonon bands. The light atom with the largest share is N (57%), which is nearest to O at 1.39 Å and O at 1.39 Å.", "r²SCAN": 980.0, "HSE06": 1094.0, "PBEsol": 965.0, "RPBE": 922.0}], "agreement": {"margin": 10.0, "all methods": {"on_each_member's_sign": {"agree": 3, "disagree": 0}, "on_each_pair's_order": {"agree": 2, "disagree": 0, "too_close_to_tell": 1}}, "HSE06 against r²SCAN": {"on_each_member's_sign": {"agree": 3, "disagree": 0}, "on_each_pair's_order": {"agree": 3, "disagree": 0}, "mean_difference": 48.7, "mean_absolute_difference_as_percent_of_the_mean_size": 5.5, "mean_absolute_difference_in_changes_between_members_as_percent_of_their_mean_size": 60.1}, "PBEsol against r²SCAN": {"on_each_member's_sign": {"agree": 3, "disagree": 0}, "on_each_pair's_order": {"agree": 3, "disagree": 0}, "mean_difference": -19.0, "mean_absolute_difference_as_percent_of_the_mean_size": 2.1, "mean_absolute_difference_in_changes_between_members_as_percent_of_their_mean_size": 3.6}, "RPBE against r²SCAN": {"on_each_member's_sign": {"agree": 3, "disagree": 0}, "on_each_pair's_order": {"agree": 2, "disagree": 0, "too_close_to_tell": 1}, "mean_difference": -32.3, "mean_absolute_difference_as_percent_of_the_mean_size": 3.6, "mean_absolute_difference_in_changes_between_members_as_percent_of_their_mean_size": 26.9}}}]}